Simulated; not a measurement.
{"formula": "Zn3GaCr8S16", "space_group": "R3m", "property": "plasma frequency and Fermi velocity", "method": {"name": "r²SCAN", "program": "The DFT code and BoltzTraP2 26.3.1", "known_error": "In our tests on 28 metals, its plasma frequencies missed the measured ones by 13% in the median and were mostly too high, most of all in the magnets Fe and FeSn, at 1.7 and 2.6 times the measured."}, "notes": ["BoltzTraP2 interpolated the bands from 58 irreducible k-points. The sums over the Fermi surface are at 300 K, without spin–orbit coupling. The plasma frequency is Drude's, unscreened. All electrons are taken to have one mean free path λ, which isn't calculated. Correlations that make electrons heavier are left out.", "These are the figures of the magnetic order that is given, and can change much with that order.", "The remaining notes are on the crystal's structure and ground state.", "Without a U, r²SCAN can turn an insulating sulfide or selenide with moments into a metal, as r²SCAN did GaV₄S₈ in our tests, though most such metals had no gap in HSE06 either.", "r²SCAN can give a metal moments that are too large, or that the real one lacks, and can choose the wrong order."], "structure": {"cell": {"a": 7.074, "c": 34.644}, "sites": [["Zn", "3a", 0, 0, 0], ["Zn", "3a", 0, 0, 0.125], ["Zn", "3a", 0, 0, 0.4999], ["Ga", "3a", 0, 0, 0.6248], ["Cr", "3a", 0, 0, 0.3135], ["Cr", "3a", 0, 0, 0.8121], ["Cr", "9b", 0.1654, 0.8346, 0.8954], ["Cr", "9b", 0.1659, 0.8341, 0.3959], ["S", "3a", 0, 0, 0.1924], ["S", "3a", 0, 0, 0.4327], ["S", "3a", 0, 0, 0.6917], ["S", "3a", 0, 0, 0.9327], ["S", "9b", 0.154, 0.846, 0.769], ["S", "9b", 0.1544, 0.8456, 0.2695], ["S", "9b", 0.1791, 0.8209, 0.0225], ["S", "9b", 0.1793, 0.8207, 0.5222]], "relaxed_in": "r²SCAN", "starting_structure": "a guess, made by putting other elements into another crystal's structure, and relaxing or resizing it with learned potentials"}, "values": {"plasma_frequency_eV": 1.58, "rms_fermi_velocity_1e5_m_per_s": 2.65, "resistivity_times_mean_free_path_1e-16_ohm_m2": 55.8, "lowest_plasma_frequency_eV": 1.31, "highest_plasma_frequency_eV": 1.7, "resistivity_times_mean_free_path_along_best_axis_1e-16_ohm_m2": 50.7, "resistivity_times_mean_free_path_along_worst_axis_1e-16_ohm_m2": 70.0, "spin_polarisation_of_current_percent": 19}, "ground_state": {"method": "r²SCAN", "program": "dft", "energy_above_hull_meV_per_atom": 8, "magnetic_order": "ferromagnetic"}, "notes_on_the_results": {"notes": ["The plasma frequency is 1.70 eV in the ab plane and 1.31 along c, with a root mean square of 1.58.", "The resistivity times λ is 50.7 × 10⁻¹⁶ Ω m² in the ab plane and 70.0 along c, with a harmonic mean of 55.8.", "The mean plasma frequency is 1.22 eV for the majority spin and 1.00 eV for the minority spin, which add in squares. In these sums the two spins have 0.20 and 0.04 states per eV and atom, with root-mean-square velocities of 2.24 and 4.17 × 10⁵ m/s. With one relaxation time, the current's spin polarisation is 19%, in favour of the majority spin.", "The remaining notes are on the crystal's structure and ground state.", "The ground state's Fermi level lies about 1.0 eV above a gap of about 0.6 eV, with 1 electron between them for every 28 atoms."]}, "run_times": {"this_property": ["r²SCAN single point with band energies, 4 runs (28 atoms, 196 k-points, spin-polarised): from 68 s (bands at 28 k-points) to 3.1 min (bands at 160 k-points) on 16 vCPUs (AMD EPYC), summing to 8.5 min.", "BoltzTraP2, band interpolation and Boltzmann transport, 2 runs (28 atoms): 4 s (13 bands, 28 irreducible k-points) and 4 s (12 bands, 58 irreducible k-points) on 4 vCPUs (AMD EPYC).", "Together these used 2.3 vCPU-hours."]}}